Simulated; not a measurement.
{"formula": "TiTaMn", "space_group": "Imma", "property": "magnetic ground state among collinear orders", "method": {"name": "r²SCAN", "program": "dft", "known_error": "On metals of V to Ni other than oxides and halides in our tests, it told rightly whether a magnet has a net moment or is an antiferromagnet in 82 of 96, made strong magnets' net moments 14% too large on average, and gave moments to 13 of 22 that have no magnetic order. Its competing phases and elements may have used any of our builds. Put on one zero, their energies agreed within 0.13 meV per atom in nine of ten, but about one magnetic run in fifty ended in another state."}, "notes": ["The moments are spins alone, and a site's is that within a sphere whose radius is about 0.4 of its atom's shortest bond.", "The values with spin–orbit coupling rest on a further run, with no atom moved and the spins started along c. All the others leave it out.", "The polarisation is averaged over about 0.1 eV.", "Moments that are too large can reverse the polarisation's sign, as they do in iron.", "In our tests r²SCAN made most magnetic metals' net moments too large, a few by over half. A weak moment can be several times too large, and even a large one may not be real."], "caution": "Some of these results are doubtful; see the notes after them.", "structure": {"cell": {"a": 5.161, "b": 5.394, "c": 6.923}, "sites": [["Ti", "4e", 0, 0.25, 0.6178], ["Ta", "4a", 0, 0, 0], ["Mn", "4c", 0.25, 0.25, 0.25]], "relaxed_in": "r²SCAN", "starting_structure": "a guess, made by putting other elements into a known structure and scaling its cell"}, "values": {"magnetic_order": "ferrimagnetic", "kind_of_order_is_decided_in_this_method": true, "net_moment_μB_per_formula_unit": 0.49, "magnetisation_T": 0.12, "site_moments_μB": {"Ti": -0.74, "Ta": -0.31, "Mn": 2.02}, "spin_polarisation_at_fermi_level_percent": 34, "with_spin_orbit": {"sizes_of_spin_moments_μB": {"Ti": 0.72, "Ta": 0.31, "Mn": 2.01}, "net_spin_moment_μB_per_formula_unit": 0.5}, "without_it_on_the_same_k_points": {"sizes_of_spin_moments_μB": {"Ti": 0.73, "Ta": 0.31, "Mn": 2.02}, "net_spin_moment_μB_per_formula_unit": 0.48}, "list_of_orders": [{"order": "the ground state's order (spins opposed in none of the Mn–Mn pairs at 2.58 Å, all of the Mn–Ti pairs at 2.85 Å, all at 3.13 Å and none of the Mn–Mn pairs at 4.39 Å)", "energy_meV_per_magnetic_atom": 0}, {"order": "spins opposed in none of the Mn–Mn pairs at 2.58 Å, all of the Mn–Ti pairs at 2.85 Å, half at 3.13 Å and half of the Mn–Mn pairs at 4.39 Å (0.4 μB on Ti)", "energy_meV_per_magnetic_atom": 80}, {"order": "spins opposed in none of the Mn–Mn pairs at 2.58 Å and all at 4.39 Å (0.1 μB on Ti)", "energy_meV_per_magnetic_atom": 86}, {"order": "spins opposed in all of the Mn–Mn pairs at 2.58 Å and all at 4.39 Å (no moment on Ti and 1.6 μB on Mn)", "energy_meV_per_magnetic_atom": 123}]}, "ground_state": {"method": "r²SCAN", "program": "dft", "energy_above_hull_meV_per_atom": 123}, "notes_on_the_results": {"notes": ["By their coarse meshes of k-points, the list's energies can be several meV off.", "This is the lowest state found from 18 collinear starts. The list's distances and energies, per Mn, are from rougher runs with fewer k-points, on the structure relaxed from parallel spins. Some spins of a parallel start turned over by themselves, so there is no relaxed parallel state to compare with. The list leaves out further states, from +87 up."]}}